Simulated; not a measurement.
{"reaction": "WH(CH3)5 + H2 → WH2(CH3)4 + CH4", "what": "Hydrogenolysis in the gas: one H of H2 takes the place of CH3 on W, and that leaves with the other.", "about": "One reaction of two uncharged molecules in the gas. The first is a precursor for atomic layer or chemical vapour deposition, a fragment of one or the product of its earlier exchanges, and the other a co-reactant, etchant, by-product or radical that it may meet. Such reactions run where doses overlap, and are only analogues of those on a surface. The reaction was listed by rule, so the same pair may react faster in another way, and its molecules may never have been made. Each is taken as a monomer, though some, such as BH3 and many of Al's, dimerise. Formulas show which atoms are joined, and no multiple bonds.", "method": {"program": "PySCF 2.15.1, in Gaussian basis sets with density fitting. Elements beyond Kr have scalar-relativistic core potentials, and lighter ones no relativity.", "search": "The learned potential OrbMol-v2 searched each molecule's shapes, conformers and spins. It sought the path from random guesses with the bonds half made, and by drawing the free molecules together, and followed each saddle down on both sides. Isomers of one complex are taken to interconvert freely.", "structures": "The lowest few forms of each molecule and the lowest path's saddles were relaxed in ωB97X-D3(BJ), in def2-TZVP with def2-SVP on C and H. So were that path's intermediates, and the reactants' complex and the deepest one where the potential binds them by over 34 kJ/mol, in one whole spin. That functional also gave the harmonic vibrations (by finite differences), the dipoles, the Mayer bond orders and the Hirshfeld charges, whose free atoms are spherical, spin-restricted Hartree–Fock ones.", "energies": "Single points on those structures in def2-TZVPD, with no counterpoise correction. ωB97M-V is the main method, and each molecule has the spin that is lowest in it. Open shells are unrestricted, and so is a singlet saddle, pair's complex or molecule with a partly filled d shell, where ωB97X-D3(BJ) finds that lower. Those states were tested for stability only in that functional, from which the others start. The d⁰ molecules of Cr, Ru and Os were tested too, unless a doubt says otherwise, but are taken as open shells only where all four functionals prefer that by 8 kJ/mol or more, since exact exchange favours it. Other singlet molecules are restricted and untested. r²SCAN has no exact exchange, and usually puts barriers too low. Spin–orbit coupling is left out, but for the levels of free O, OH and halogen atoms, which are from separate first-order PBE0 runs in our DFT code.", "CCSD(T)": "On restricted Hartree–Fock orbitals with a frozen core, in def2-TZVPP, plus MP2's change on going to def2-QZVPP. It isn't extrapolated to a complete basis. Transition metals' outer s and p shells, and the d shells of Ga to Br and In to I, are correlated in these valence bases with no counterpoise correction, which overbinds their saddles and complexes (by up to 26 kJ/mol, or 39%, in a few tests in MP2).", "thermal_terms": "Ideal gases at 1 bar, of rigid rotors with unscaled harmonic vibrations, each in one conformer. The entropy of modes under about 100 cm⁻¹ is damped by Grimme's formula. All the methods share these terms.", "rates": "Transition-state theory from the free reactants over each saddle, with Eckart's tunnelling. That is in series with their meeting, as hard spheres 5 Å across, and with the products' parting, by detailed balance with such a meeting (or for a single product, with its falling apart at kT/h). They're forward rates, in the limit of high pressure, with any complex in a steady state. An error of 10 kJ/mol changes one eightfold at 300 °C. The shared entropies' error can be tenfold too, and isn't in the spread."}, "known_errors": ["Against measurements on small molecules, ωB97M-V missed three of our five marks. Its reaction enthalpies are off by 7 kJ/mol on average (8%) in 27 cases with no transition metal, which passed, and by 20 (24%) in 14 with one, which missed. Its 16 rates of abstraction are off threefold on average, which passed. Its 12 other rates are off twentyfold, and their changes between like cases by 106%, which missed. The worst are its only two of transition metals: Ti(NMe2)4 with NH3 is ten million times too slow, for no known reason, and Fe(CO)4 with H2, which changes spin, 20,000 times too fast. Its 20 activation energies are off by 7 kJ/mol (42%), which missed. In that order CCSD(T), which lacks that Ti case, is off by 6%, 16%, elevenfold, eightfold and 21%. Four more cases have no calculated rate. Nearly all the rates are of silanes and germanes, and none is of Mo, W, Ru, Rh or Ir, nor of an exchange between centres, a silylation, an addition to an oxo or a transfer of O.", "In 47 random cases with a rate, most of them small, a separate search from other random starts gave one over ten times higher in 1 (2%), by 300,000 times, and over ten times lower in 2.", "DFT refines only the potential's lowest saddle for a stage, unless that fails. "], "molecules": {"WH(CH3)5": {"spin": "singlet", "reacting_bonds": ["W–C 2.13 Å, order 1.08"], "charges_e": ["W +0.58"], "dipole_D": 1.57, "symmetry_number": 1}, "H2": {"spin": "singlet", "reacting_bonds": ["H–H 0.76 Å, order 1.00"], "dipole_D": 0.0, "symmetry_number": 2}, "WH2(CH3)4": {"spin": "singlet", "reacting_bonds": ["W–H 1.68 Å, order 0.92"], "charges_e": ["W +0.54"], "dipole_D": 1.91, "symmetry_number": 1}, "CH4": {"spin": "singlet", "reacting_bonds": ["H–C 1.10 Å, order 1.00"], "dipole_D": 0.0, "symmetry_number": 12}}, "reaction_enthalpy_at_298_K_kJ_mol": {"ωB97M-V": -65.6, "PW6B95-D3(BJ)": -66.0, "PBE0-D3(BJ)": -68.9, "r²SCAN-D4": -63.4, "CCSD(T)": -61.1, "range": "7.8 kJ/mol, 12% of their mean size", "signs": "agree"}, "of_which_zero_point_kJ_mol": 14.4, "reaction_entropy_at_298_K_J_mol_K": 30.7, "ωB97M-V_reaction_free_energy_at_1_bar_kJ_mol": {"100 °C": -76.8, "200 °C": -79.1, "300 °C": -80.9, "400 °C": -82.4}, "paths": [{"whole_spin": "singlet", "tries": 128, "path": "The lowest found. A lower one may exist.", "stages": [{"saddle_between": "the reactants' complex and the products' complex, by descents on the potential, whose saddle is like this one", "imaginary_mode_cm-1": "682i", "enthalpy_over_the_free_reactants_at_298_K_kJ_mol": {"ωB97M-V": 27.5, "PW6B95-D3(BJ)": 31.1, "PBE0-D3(BJ)": 21.6, "r²SCAN-D4": 27.6, "CCSD(T)": 23.2, "range": "9.5 kJ/mol, 36% of their mean size", "signs": "agree"}, "of_which_zero_point_kJ_mol": 21.4, "entropy_at_298_K_J_mol_K": -135.0, "parting": ["W–C 2.34 Å, order 0.75", "H–H 0.93 Å, order 0.43"], "forming": ["W–H 1.83 Å, order 0.49", "H–C 1.56 Å, order 0.24"], "other_bonds_between_the_two": ["W–H 1.84 Å, order 0.30"], "charge_on_the_first_reactants_atoms_e": -0.07, "structure_Å": "W 0.00 0.00 0.00; C 0.14 -1.35 1.65; H -0.74 -1.91 1.97; H 0.96 -2.05 1.42; H 0.49 -0.72 2.49; C 2.09 0.38 0.41; H 2.28 0.83 1.40; H 2.50 1.08 -0.35; H 2.68 -0.55 0.34; C -1.64 0.70 -1.51; H -0.94 1.36 -2.05; H -2.08 0.04 -2.27; H -2.43 1.31 -1.06; C -0.18 2.09 0.40; H -1.16 2.57 0.30; H 0.18 2.23 1.43; H 0.54 2.61 -0.27; C 0.59 -0.92 -1.84; H 1.27 -1.73 -1.52; H -0.15 -1.33 -2.53; H 1.21 -0.17 -2.38; H -1.42 0.23 0.89; H -1.24 -1.33 -0.19; H -1.58 -0.63 -0.71"}]}], "rates": {"°C": [100, 200, 300, 400], "log10_rate_constant_cm3_per_molecule_and_s": {"ωB97M-V": [-17.2, -16.2, -15.6, -15.1], "PW6B95-D3(BJ)": [-17.7, -16.6, -15.9, -15.4], "PBE0-D3(BJ)": [-16.3, -15.6, -15.0, -14.7], "r²SCAN-D4": [-17.2, -16.2, -15.6, -15.1], "CCSD(T)": [-16.5, -15.7, -15.2, -14.8], "range": [1.4, 1.0, 0.9, 0.7]}, "ωB97M-V_log10_chance_per_collision": [-8.3, -7.5, -6.9, -6.5], "ωB97M-V_limited_at_300_°C_by": "a saddle", "ωB97M-V_tunnelling_factor_at_the_highest_saddle": [1.4, 1.2, 1.1, 1.1]}, "run_times": ["search over shapes, conformers and spins, with the learned potential OrbMol-v2, 4 runs (2 to 22 atoms): 9 to 99 s each on 4 vCPUs (AMD EPYC, Intel Xeon).", "ωB97X-D3(BJ) relaxations and vibrations, and single points in four functionals, in PySCF, 3 runs (19 to 22 atoms): 810 to 1,654 s each on 8 vCPUs (AMD EPYC).", "ωB97X-D3(BJ) relaxations and vibrations, and single points in four functionals, in PySCF, 2 runs (2 to 5 atoms): 8 to 15 s each on 4 vCPUs (AMD EPYC).", "search for a reaction's path, with the learned potential OrbMol-v2, 2 runs (24 atoms): 497 to 608 s each on 16 vCPUs (Intel Xeon).", "ωB97X-D3(BJ) saddle search and vibrations, and single points in four functionals, in PySCF (24 atoms): 966 s on 8 vCPUs (AMD EPYC).", "CCSD(T) in a triple-zeta basis, and MP2 in that and a quadruple-zeta one, in PySCF, 2 runs (22 to 24 atoms): 2,992 to 5,827 s each on 32 vCPUs (AMD EPYC, Intel Xeon).", "CCSD(T) in a triple-zeta basis, and MP2 in that and a quadruple-zeta one, in PySCF, 2 runs (2 to 5 atoms): 4 to 7 s each on 4 vCPUs (AMD EPYC).", "search for forms with the ligands in other places, with the learned potential OrbMol-v2 (19 atoms): 107 s on 4 vCPUs (AMD EPYC).", "CCSD(T) in a triple-zeta basis, and MP2 in that and a quadruple-zeta one, in PySCF (19 atoms): 1,740 s on 16 vCPUs (AMD EPYC)."]}